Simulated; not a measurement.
{"formula": "Ga2PoSe4", "space_group": "I4/m", "property": "effective masses", "method": {"name": "r²SCAN+rVV10 without spin–orbit coupling or phonons, as the bare bands' conductivity masses, averaged over each edge's carriers at 300 K", "program": "The DFT code and BoltzTraP2 26.3.1", "known_error": "In our tests against HSE06 with spin–orbit coupling, r²SCAN's mean masses were 8% off for the electrons of 12 semiconductors and 13% off for the holes of nine, which were mostly too light."}, "notes": ["A carrier's mass is the harmonic mean over directions.", "The distance to the next band is the least at one k-point, among the states within 0.1 eV of the edge.", "Spin–orbit coupling on its heavy atoms can change the masses markedly.", "Coordinates of k are in the reciprocal axes of the conventional cell.", "The remaining notes are on the crystal's structure and ground state.", "Nearly all the compounds of Po from which the hull is built are copies of like elements' compounds, so a missing competing phase is likelier than usual."], "caution": "The crystal's structure or ground state is in some doubt; see the notes after the results.", "values": {"electron_mass_mₑ": 0.28, "electron_masses_by_direction_mₑ": {"in the ab plane": 0.25, "along c": 0.35}, "electron_density_of_states_mass_mₑ": 0.71, "effective_density_of_conduction_states_at_300_K_per_cm3": 1.5e+19, "conduction_bottom_at": "near k = (0.27, 0.16, 0)", "distance_to_the_next_conduction_band_eV": 0.65, "hole_mass_mₑ": 0.82, "hole_masses_by_direction_mₑ": {"in the ab plane": 1.0, "along c": 0.6}, "hole_density_of_states_mass_mₑ": 1.3, "effective_density_of_valence_states_at_300_K_per_cm3": 3.6e+19, "valence_top_at": "near k = (0, 0, 0.5)", "distance_to_the_next_valence_band_eV": 1.0}, "structure": {"cell": {"a": 7.609, "c": 6.396}, "sites": [["Ga", "4d", 0, 0.5, 0.25], ["Po", "2a", 0, 0, 0], ["Se", "8h", 0.1765, 0.3368, 0]], "relaxed_in": "r²SCAN+rVV10", "starting_structure": "a guess, made by putting other elements into another crystal's structure, with its cell estimated from like compounds, by learned potentials and a fit to DFT's volumes"}, "ground_state": {"method": "r²SCAN+rVV10", "program": "dft", "energy_above_hull_meV_per_atom": 0, "magnetic_order": "none"}, "notes_on_the_results": {"notes": ["The remaining notes are on the crystal's structure and ground state.", "Spin–orbit coupling narrows the gap in r²SCAN+rVV10 little, if at all. In our tests on such compounds of Pb, Bi or Po, that gap was typically 20 to 30% narrower than HSE06's, which may itself be too wide."]}, "run_times": {"this_property": ["r²SCAN+rVV10 single point with band energies, 2 runs (7 atoms, 45 k-points): 17 s (bands at 1 k-point) and 22 s (bands at 46 k-points) on 4 vCPUs (Intel Xeon).", "r²SCAN+rVV10 single point with band energies, 5 runs (7 atoms, 45 k-points): from 11 s (bands at 320 k-points) to 22 s (bands at 266 k-points) on 16 vCPUs, summing to 77 s.", "BoltzTraP2, band interpolation and Boltzmann transport (7 atoms, 4 bands, 807 irreducible k-points): 32 s on 4 vCPUs (AMD EPYC).", "Together these used 25 vCPU-minutes."]}}